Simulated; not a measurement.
{"formula": "YMg4Pt15", "space_group": "P4/mmm", "property": "orbital make-up of the electronic states", "method": {"name": "r²SCAN, with Löwdin's projections of the states", "program": "our DFT code", "known_error": "In our tests on 61 crystals, our DFT code and VASP agreed within 0.05 eV on a centre and 1 point on a share nine times in ten, but another choice of orbitals often changes a share by 10 to 60% of itself, and typically moves a centre by 0.1 eV, or by 0.3 for an early metal's d and 0.7 for a metal's p."}, "notes": ["Our DFT code projects the states on free atoms' orbitals, made orthogonal by Löwdin's method, and our own script averages over energy, so counts and shares are approximate.", "A shell's centre is the mean energy of the middle 80% of its filled states, over all its element's atoms, and its marks are the means around their 10% and 90% points. Its count includes its share of the bonds, so a formally empty shell has one too.", "Energies are from the Fermi level, and states are counted down to −12 eV, or −17 for Y 4d. A shell may have gaps between its marks, so its centre is a mean and needn't be a level. Weight in a distant band can pull a mark far out, and the centre too.", "Densities of states are of both spins, and are converged to about 5%, except beside narrow peaks and in dips. Those at the Fermi level are averaged over about 0.1 eV, so beside a steep edge they take in its tail.", "The rest of the states lies in shells that aren't named, such as most elements' outer s, or in no orbital, as between the atoms. Most metals' empty p shells aren't projected on, so their neighbours' counts and shares take in part of that weight.", "The d shell of Y is wide enough to take in part of the neighbours' states, so its weight in the filled states and at the Fermi level can be too high.", "These states are calculated without spin–orbit coupling, which would split Pt 5d."], "values": {"filled_shells": {"Y 4d": {"electrons_per_atom": 2.3, "centre_eV": -3.44, "lower_mark_eV": -5.8, "upper_mark_eV": -0.6}, "Pt 5d": {"electrons_per_atom": 9.0, "centre_eV": -3.26, "lower_mark_eV": -5.5, "upper_mark_eV": -1.1}}, "states_at_the_fermi_level_per_eV_per_atom": 0.91, "mean_states_per_eV_per_atom_in_ranges_from_the_fermi_level": {"−1.5 to 0 eV": 0.85, "−0.3 to 0 eV": 0.82, "0 to 0.3 eV": 0.79, "0 to 1.5 eV": 0.31}, "shares_at_the_fermi_level_percent": {"Pt 5d": 74, "Y 4d": 2, "the rest": 24}, "states_at_the_fermi_level_per_eV_per_atom_of_its_element": {"Y 4d": 0.42, "Pt 5d": 0.9}}, "structure": {"cell": {"a": 3.97, "c": 19.763}, "sites": [["Y", "1a", 0, 0, 0], ["Mg", "2g", 0, 0, 0.2061], ["Mg", "2g", 0, 0, 0.4016], ["Pt", "1c", 0.5, 0.5, 0], ["Pt", "2e", 0, 0.5, 0.5], ["Pt", "2h", 0.5, 0.5, 0.2054], ["Pt", "2h", 0.5, 0.5, 0.4018], ["Pt", "4i", 0, 0.5, 0.1078], ["Pt", "4i", 0, 0.5, 0.3035]], "relaxed_in": "r²SCAN", "starting_structure": "a guess, made by putting other elements into another crystal's structure, and relaxing or resizing it with learned potentials"}, "ground_state": {"method": "r²SCAN", "program": "our DFT code", "energy_above_hull_meV_per_atom": 9, "magnetic_order": "none"}, "notes_on_the_results": {"notes": ["Within 1.5 eV of the Fermi level the density of states, per eV and atom and averaged over about 0.1 eV, is highest (1.64) at the lower end of that range. Within 1.5 eV of the Fermi level it is lowest (0.079) at +1.20 eV."]}, "run_times": {"this_property": ["Our DFT code, r²SCAN single point with density of states (20 atoms, 243 k-points, 1,156-point k-mesh for the density of states): 69 s on 16 vCPUs (Intel Xeon)."]}}